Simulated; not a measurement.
{"formula": "Zr2Rh5As", "space_group": "Pbam", "property": "plasma frequency and Fermi velocity", "method": {"name": "r²SCAN", "program": "The DFT code and BoltzTraP2 26.3.1", "known_error": "In our tests on 28 metals, its plasma frequencies missed the measured ones by 13% in the median and were mostly too high, most of all in the magnets Fe and FeSn, at 1.7 and 2.6 times the measured."}, "notes": ["BoltzTraP2 interpolated the bands from 6984 irreducible k-points. The sums over the Fermi surface are at 300 K, without spin–orbit coupling. The plasma frequency is Drude's, unscreened. All electrons are taken to have one mean free path λ, which isn't calculated. Correlations that make electrons heavier are left out."], "caution": "Some of these results are doubtful; see the notes after them.", "values": {"plasma_frequency_eV": 0.66, "rms_fermi_velocity_1e5_m_per_s": 2.68, "resistivity_times_mean_free_path_1e-16_ohm_m2": 359, "lowest_plasma_frequency_eV": 0.56, "highest_plasma_frequency_eV": 0.79, "resistivity_times_mean_free_path_along_best_axis_1e-16_ohm_m2": 246, "resistivity_times_mean_free_path_along_worst_axis_1e-16_ohm_m2": 509}, "structure": {"cell": {"a": 5.601, "b": 10.888, "c": 4.017}, "sites": [["Zr", "4g", 0.1785, 0.1421, 0], ["Rh", "2b", 0, 0, 0.5], ["Rh", "4g", 0.1885, 0.3939, 0], ["Rh", "4h", 0.0655, 0.7441, 0.5], ["As", "2d", 0, 0.5, 0.5]], "relaxed_in": "r²SCAN", "starting_structure": "a guess, made by putting other elements into another crystal's structure, and relaxing or resizing it with learned potentials"}, "ground_state": {"method": "r²SCAN", "program": "dft", "energy_above_hull_meV_per_atom": 0, "magnetic_order": "none"}, "notes_on_the_results": {"notes": ["The plasma frequency is 0.79 eV along c, 0.60 along b and 0.56 along a, with a root mean square of 0.66. On their own k-mesh, these sums have 0.035 states per eV and atom at the Fermi level.", "The resistivity times λ is 246 × 10⁻¹⁶ Ω m² along c, 428 along b and 509 along a, with a harmonic mean of 359.", "In this method it has few carriers, whose number rests on a slight overlap of the bands, so these figures are only rough.", "The remaining notes are on the crystal's structure and ground state.", "The ground state's bands, in r²SCAN, touch or overlap only slightly, and that functional can close a real gap."]}, "run_times": {"this_property": ["r²SCAN single point with band energies, 23 runs (16 atoms, 180 k-points): from 12 s (bands at 64 k-points) to 49 s (bands at 776 k-points) on 16 vCPUs, summing to 12 min.", "BoltzTraP2, band interpolation and Boltzmann transport, 5 runs (16 atoms, 7 bands): from 2 s (64 irreducible k-points) to 44 s (2,580 irreducible k-points) on 4 vCPUs (AMD EPYC), summing to 60 s.", "BoltzTraP2, band interpolation and Boltzmann transport (16 atoms, 7 bands, 6,984 irreducible k-points): 2.7 min on 32 vCPUs (Intel Xeon).", "Together these used 4.8 vCPU-hours."]}}